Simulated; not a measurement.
{"formula": "AgCu2F8", "space_group": "P2_1/c", "property": "orbital make-up of the electronic states", "method": {"name": "r²SCAN, with Löwdin's projections of the states", "program": "our DFT code", "known_error": "In our tests on 61 crystals, our DFT code and VASP agreed within 0.05 eV on a centre and 1 point on a share nine times in ten, but another choice of orbitals often changes a share by 10 to 60% of itself, and typically moves a centre by 0.1 eV, or by 0.3 for an early metal's d and 0.7 for a metal's p."}, "notes": ["Our DFT code projects the states on free atoms' orbitals, made orthogonal by Löwdin's method, and our own script averages over energy, so counts and shares are approximate.", "A shell's centre is the mean energy of the middle 80% of its filled states, over all its element's atoms, and its marks are the means around their 10% and 90% points. Its count includes its share of the bonds, so a formally empty shell has one too.", "What a shell has below the lowest energy that is counted, as in the 2s bands of N, O and F, is left out, so its count can be short.", "Energies are from the valence-band top, and states are counted down to −12 eV. A shell may have gaps between its marks, so its centre is a mean and needn't be a level. Weight in a distant band can pull a mark far out, and the centre too.", "The shares of the highest filled and the lowest empty state are means over any states that are degenerate with them. Those within 0.3 eV can differ, since a flatter band nearby can outweigh that state.", "The rest of the states lies in shells that aren't named, such as most elements' outer s, or in no orbital, as between the atoms. Most metals' empty p shells aren't projected on, so their neighbours' counts and shares take in part of that weight.", "The remaining notes are on the crystal's structure and ground state.", "r²SCAN can choose the wrong magnetic order, or give one to a crystal that really has none."], "caution": "The crystal's structure or ground state is in some doubt; see the notes after the results.", "structure": {"cell": {"a": 5.097, "b": 10.473, "c": 6.442, "beta": 127.36}, "sites": [["Ag", "2a", 0, 0, 0], ["Cu", "4e", 0.2786, 0.1871, 0.5478], ["F", "4e", -0.0034, 0.7165, 0.724], ["F", "4e", 0.1028, 0.0443, 0.3603], ["F", "4e", 0.4513, 0.1755, 0.2387], ["F", "4e", 0.4565, 0.5909, 0.6706]], "relaxed_in": "r²SCAN", "starting_structure": "a guess, made by putting other elements into another crystal's structure, and relaxing or resizing it with learned potentials"}, "values": {"filled_shells": {"Ag 4d": {"electrons_per_atom": 9.2, "centre_eV": -2.11, "lower_mark_eV": -4.8, "upper_mark_eV": -0.4}, "Cu 3d": {"electrons_per_atom": 8.8, "centre_eV": -2.58, "lower_mark_eV": -5.3, "upper_mark_eV": -0.7}, "F 2p": {"electrons_per_atom": 5.6, "centre_eV": -2.85, "lower_mark_eV": -5.3, "upper_mark_eV": -0.8}}, "shares_within_0.3_eV_of_the_valence_band_top_percent": {"F 2p": 47, "Ag 4d": 37, "Cu 3d": 13, "the rest": 2}, "shares_within_0.3_eV_of_the_conduction_band_bottom_percent": {"F 2p": 41, "Ag 4d": 34, "Cu 3d": 22, "the rest": 3}, "shares_of_the_highest_filled_state_percent": {"F 2p": 49, "Ag 4d": 35, "Cu 3d": 14, "the rest": 2}, "shares_of_the_lowest_empty_state_percent": {"F 2p": 42, "Ag 4d": 32, "Cu 3d": 23, "the rest": 3}}, "ground_state": {"method": "r²SCAN", "program": "our DFT code", "energy_above_hull_meV_per_atom": 107, "magnetic_order": "antiferromagnetic"}, "notes_on_the_results": {"notes": ["The remaining notes are on the crystal's structure and ground state.", "Without a U, the gap in r²SCAN of a compound with moments on an open d shell can be several times too narrow."]}, "run_times": {"this_property": ["Our DFT code, r²SCAN single point with density of states (44 atoms, 54 k-points, 396-point k-mesh for the density of states, spin-polarised): 21 min on 16 vCPUs (AMD EPYC)."]}}